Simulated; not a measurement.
{"material": "amorphous SiO₂ on 4H-SiC(000-1), slab 1 of 3", "what": "A dielectric film's permittivity, and the inverse capacitance of its ideal interface, calculated in r²SCAN+rVV10", "check_against_measurements": "Neither the interface capacitance nor the permittivity was checked against measurements on such a channel. On six capacitors the same method's interface capacitance failed its check, doing worse than guessing. So it is only this model interface's, and shouldn't be taken for a real device's.", "starting_cell": "A slab has 16 Å of the channel, at r²SCAN's lattice from VASP, under 13 Å of the insulator, in a cell of 57 Å² with vacuum on both sides. Hydrogen closes the channel's back, and one of its deep planes is held. The film is one small network of tetrahedra, which stands in for the glass but repeats with the cell. Its own bonds all join a cation to an anion, hydrogen closes its top, and the interface is abrupt, with no interlayer. The channel has 7 cut bonds. By our own rule, those of its less electronegative atoms go to the film's anions, and any others to its cations. 16 networks were annealed by switching bonds under a model of springs. The learned potential PET-MAD relaxed 12 of low energy, of which 3 kept their bonds. r²SCAN in our DFT code (PAW, 500 eV) relaxed the lowest 3 of those to 0.04 eV/Å. The runs that made it aren't among those below.", "relaxation": "r²SCAN+rVV10 in our DFT code relaxed that cell again, to 0.01 eV/Å, on r²SCAN's lattice, at which it leaves the channel in slight tension (about 0.6% in Ge), with no spin and with only its lowest 3 Å held. No atom moved more than 0.47 Å. It wasn't searched for unstable modes.", "warnings": ["The channel is only about 2 to 3 nm thick, so it is a quantum well and not a wafer's inversion layer. The inverse capacitance includes the carriers' depth in it, and so depends on its thickness, on their sign and density, and on whether the interface holds them. In many such cells they spread through the whole well.", "The k-mesh is too coarse to resolve the subbands away from Γ, or any other valleys, and there is no spin–orbit coupling. Neither effect was tested.", "So small a cell of a glass gives only rough values."], "definitions": "The permittivity is along the film's normal. For a film of thickness t, 1/C per area is t/(ε ε₀) plus this one interface's inverse capacitance, and a capacitor's other interface adds its own. t counts from an arbitrary plane between the two sides, at the height 24.26 Å in the structure below, and each Å by which that plane is moved into the film adds 11.29/ε m²/F. A negative value only means that the film acts thinner than t. The added oxide thickness is the same quantity in Å of SiO₂. The channel's quantum capacitance is left out, and is a further term in series, which can be far larger.", "with_relaxed_ions": {"method": "r²SCAN+rVV10, on 4×4 k-points with 0.026 eV of Fermi–Dirac smearing. A charged sheet over the film draws in 3×10¹² holes per cm², and the values come from a straight line through the potential's change in the film. The ions relax in its field, at 0 K, with the film free along its normal and in shear but clamped in its plane. Constant forces cancel those that the first relaxation left.", "program": "Our DFT code (PAW, 500 eV)", "known_error": "The inverse capacitance depends on the model by several m²/F. Two of CaF₂ on Si(111), with 20 and 30 Å of Si, differ by 3.2. Four of SiO₂ on Si(001), with different bonding, were nearly 5 apart in a trial, which missed our bar of 2.9. The permittivity's error is unknown here. In thicker, unstrained crystalline films on metals it was a median of 4% from measurements, but four of five above 30 were 18 to 110% too high.", "warnings": ["Some of these results are doubtful; see the notes after them."], "why_null": "The film is too thin or uneven for one permittivity, which varies by 29% in its middle. The inverse capacitance's own estimated error is 5.6 m²/F. This polar slab has a field of its own, stronger than the gate's. That holds the holes at its back, which raises the inverse capacitance.", "errors_from_the_lines_bend_and_any_leak_alone": {"permittivity": 1.0, "inverse_capacitance_m2_per_F": 6.0}, "static_permittivity": null, "inverse_interface_capacitance_m2_per_F": null, "added_oxide_thickness_A": null, "notes_on_the_results": {"warnings": ["The gate stack's results may be inaccurate because the permittivity varies by 29.4% near the middle of the film. Use a thicker film of one material."]}}, "with_frozen_ions": {"method": "r²SCAN+rVV10, on 4×4 k-points with 0.026 eV of Fermi–Dirac smearing. A charged sheet over the film draws in 3×10¹² holes per cm², and the values come from a straight line through the potential's change in the film. The ions are frozen.", "program": "Our DFT code (PAW, 500 eV)", "known_error": "The inverse capacitance depends on the model by several m²/F. Two of CaF₂ on Si(111), with 20 and 30 Å of Si, differ by 3.2. Four of SiO₂ on Si(001), with different bonding, were nearly 5 apart in a trial, which missed our bar of 2.9. The permittivity's error is unknown here. In thicker, unstrained crystalline films on metals it was 5% too high on average.", "warnings": ["Some of these results are doubtful; see the notes after them."], "why_null": "The film is too thin or uneven for one permittivity, which varies by 16% in its middle. The inverse capacitance's own estimated error is 5.4 m²/F. This polar slab has a field of its own, stronger than the gate's. That holds the holes at its back, which raises the inverse capacitance.", "errors_from_the_lines_bend_and_any_leak_alone": {"permittivity": 0.4, "inverse_capacitance_m2_per_F": 5.0}, "electronic_permittivity": null, "inverse_interface_capacitance_m2_per_F": null, "added_oxide_thickness_A": null, "notes_on_the_results": {"warnings": ["The gate stack's results may be inaccurate because the permittivity varies by 15.5% near the middle of the film. Use a thicker film of one material."]}}, "structure": {"about": "As relaxed above.", "cell_in_the_plane_A": [[8.139, 0.0], [4.069, 7.048]], "symbols": "C C C C C C C Si Si Si Si Si Si Si C C C C C C C Si Si Si Si Si Si Si C C C C C C C Si Si Si Si Si Si Si C C C C C C C Si Si Si Si Si Si Si C C C C C C C Si Si Si Si Si Si Si C C C C C C C Si Si Si Si Si Si Si C C C C C C C Si Si Si Si Si Si Si H H H H H H H Si Si Si Si Si Si Si Si Si Si Si Si Si Si Si Si Si Si Si O O O O O O O O O O O O O O O O O O O O O O O O O O O O O O O O H H H H H", "positions_A": "1.19 1.41 23.71; 4.52 5.40 23.72; 4.13 2.29 23.72; 7.48 6.36 23.72; 6.97 3.35 23.77; 6.44 0.22 23.70; 9.97 4.47 23.73; 0.04 0.05 23.01; 3.51 3.97 23.03; 2.91 1.01 23.05; 6.30 5.02 23.15; 5.87 1.94 23.14; 9.24 6.05 23.02; 8.76 3.11 23.16; 0.02 0.02 21.14; 3.49 4.00 21.16; 2.91 1.01 21.18; 6.37 5.03 21.23; 5.83 2.00 21.23; 9.28 6.05 21.15; 8.73 3.05 21.23; 1.17 1.37 20.56; 4.65 5.37 20.56; 4.09 2.33 20.56; 7.53 6.37 20.56; 6.98 3.36 20.60; 6.40 0.34 20.55; 9.88 4.36 20.56; 1.17 1.36 18.67; 4.65 5.37 18.67; 4.08 2.34 18.67; 7.54 6.37 18.67; 6.98 3.36 18.70; 6.39 0.34 18.67; 9.88 4.36 18.67; 2.33 2.69 18.04; 5.81 6.72 18.04; 5.24 3.69 18.05; 4.65 0.66 18.04; 8.13 4.70 18.05; 7.56 1.68 18.05; 11.05 5.71 18.04; 2.33 2.69 16.15; 5.81 6.72 16.15; 5.23 3.69 16.16; 4.65 0.67 16.15; 8.14 4.70 16.16; 7.56 1.68 16.16; 11.05 5.71 16.15; 1.16 1.34 15.53; 4.65 5.37 15.53; 4.07 2.35 15.53; 7.56 6.38 15.53; 6.98 3.36 15.53; 6.39 0.34 15.53; 9.88 4.36 15.53; 1.16 1.34 13.64; 4.65 5.37 13.64; 4.07 2.35 13.64; 7.56 6.38 13.64; 6.98 3.36 13.64; 6.39 0.34 13.64; 9.88 4.36 13.64; 0.00 0.00 13.01; 3.49 4.03 13.01; 2.91 1.01 13.01; 6.39 5.03 13.01; 5.81 2.01 13.01; 9.30 6.04 13.01; 8.72 3.02 13.01; 0.00 0.00 11.12; 3.49 4.03 11.12; 2.91 1.01 11.12; 6.39 5.03 11.12; 5.81 2.01 11.12; 9.30 6.04 11.12; 8.72 3.02 11.12; 1.16 1.34 10.49; 4.65 5.37 10.49; 4.07 2.35 10.49; 7.56 6.38 10.49; 6.98 3.36 10.49; 6.39 0.34 10.49; 9.88 4.36 10.49; 1.16 1.34 8.61; 4.65 5.37 8.61; 4.07 2.35 8.61; 7.56 6.38 8.61; 6.98 3.36 8.61; 6.39 0.34 8.61; 9.88 4.36 8.61; 2.33 2.69 7.99; 5.81 6.71 7.99; 5.23 3.69 7.99; 4.65 0.67 7.99; 8.14 4.70 7.99; 7.56 1.68 7.99; 11.05 5.71 7.99; 2.33 2.69 6.50; 5.81 6.71 6.50; 5.23 3.69 6.50; 4.65 0.67 6.50; 8.14 4.70 6.50; 7.56 1.68 6.50; 11.05 5.71 6.50; 11.05 5.74 24.74; 5.96 5.22 34.30; 4.53 5.35 30.06; 2.04 1.21 33.20; 1.35 1.58 25.57; 5.12 0.35 29.88; 6.16 2.04 36.65; 6.58 3.05 30.23; 3.78 3.19 34.87; 10.23 4.75 36.87; 4.20 2.03 25.58; 2.16 0.86 30.09; 7.23 6.40 25.58; 10.05 5.12 31.42; 8.19 3.36 32.94; 10.65 5.52 27.83; 9.13 3.40 28.93; 6.97 3.34 25.64; 7.18 4.93 37.03; 4.31 0.44 26.06; 2.30 1.39 31.61; 3.54 0.15 29.61; 4.56 4.40 34.09; 4.78 2.57 35.97; 3.29 1.96 33.92; 7.06 3.32 37.12; 1.89 2.07 29.06; 2.48 3.80 35.60; 5.45 1.91 30.06; 5.85 4.48 30.30; 5.99 6.66 33.54; 7.25 4.88 26.17; 9.46 4.38 32.72; 7.45 2.87 31.58; 5.49 2.84 26.18; 9.38 4.35 30.19; 6.20 5.51 35.87; 7.56 3.01 28.94; 3.52 5.07 31.30; 2.68 2.47 26.03; 1.73 0.05 26.06; 8.81 2.01 33.60; 9.58 6.67 31.28; 9.57 4.32 27.68; 10.03 6.79 28.63; 3.80 4.99 28.66; 4.97 6.90 30.03; 8.14 2.30 26.16; 7.13 4.19 33.83; 11.10 5.91 26.33; 8.72 5.32 36.67; 6.92 1.25 35.66; 6.79 5.55 38.30; 11.15 5.90 36.92; 5.81 1.25 37.85; 10.29 3.95 38.11"}, "run_times": ["r²SCAN+rVV10 relaxation of the stack in our DFT code (161 atoms): 239 s on 32 vCPUs (AMD EPYC).", "r²SCAN+rVV10 gating of the stack with frozen ions in our DFT code (161 atoms): 533 s on 16 vCPUs (AMD EPYC).", "r²SCAN+rVV10 gating of the stack with relaxed ions in our DFT code (161 atoms): 874 s on 32 vCPUs (AMD EPYC)."]}